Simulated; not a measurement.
{"formula": "La3Rh2Ga3", "space_group": "P-62m", "property": "plasma frequency and Fermi velocity", "method": {"name": "r²SCAN", "program": "The DFT code and BoltzTraP2 26.3.1", "known_error": "In our tests on 28 metals, its plasma frequencies missed the measured ones by 13% in the median and were mostly too high, most of all in the magnets Fe and FeSn, at 1.7 and 2.6 times the measured."}, "notes": ["BoltzTraP2 interpolated the bands from 240 irreducible k-points. The sums over the Fermi surface are at 300 K, without spin–orbit coupling. The plasma frequency is Drude's, unscreened. All electrons are taken to have one mean free path λ, which isn't calculated. Correlations that make electrons heavier are left out."], "caution": "The crystal's structure or ground state is in some doubt; see the notes after the results.", "structure": {"cell": {"a": 7.468, "c": 4.106}, "sites": [["La", "3f", 0.3582, 0, 0], ["Rh", "2d", "1/3", "2/3", 0.5], ["Ga", "3g", 0.6811, 0, 0.5]], "relaxed_in": "r²SCAN", "starting_structure": "a guess, made by putting other elements into a known structure and scaling its cell"}, "values": {"plasma_frequency_eV": 3.48, "rms_fermi_velocity_1e5_m_per_s": 3.71, "resistivity_times_mean_free_path_1e-16_ohm_m2": 16.4, "lowest_plasma_frequency_eV": 2.82, "highest_plasma_frequency_eV": 4.53, "resistivity_times_mean_free_path_along_best_axis_1e-16_ohm_m2": 9.36, "resistivity_times_mean_free_path_along_worst_axis_1e-16_ohm_m2": 26.2}, "ground_state": {"method": "r²SCAN", "program": "dft", "energy_above_hull_meV_per_atom": 139, "magnetic_order": "none"}, "notes_on_the_results": {"notes": ["The plasma frequency is 2.82 eV in the ab plane and 4.53 along c, with a root mean square of 3.48. On their own k-mesh, these sums have 0.84 states per eV and atom at the Fermi level.", "The resistivity times λ is 26.2 × 10⁻¹⁶ Ω m² in the ab plane and 9.36 along c, with a harmonic mean of 16.4.", "The remaining notes are on the crystal's structure and ground state.", "The crystal's relaxation moved far from the starting structure."]}, "run_times": {"this_property": ["r²SCAN single point with band energies, 2 runs (8 atoms, 270 k-points): 42 s (bands at 48 k-points) and 60 s (bands at 108 k-points) on 4 vCPUs (Intel Xeon).", "r²SCAN single point with band energies, 3 runs (8 atoms, 270 k-points): from 21 s (bands at 240 k-points) to 33 s (bands at 320 k-points) on 16 vCPUs, summing to 75 s.", "BoltzTraP2, band interpolation and Boltzmann transport, 3 runs (8 atoms): from 4 s (7 bands, 48 irreducible k-points) to 5 s (9 bands, 240 irreducible k-points) on 4 vCPUs (Intel Xeon), summing to 14 s.", "Together these used 28 vCPU-minutes."]}}